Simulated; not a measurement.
{"film": "amorphous In–Sn–Zn oxide (In:Sn:Zn = 1:1:1)", "defect": "an oxygen vacancy", "series": "Oxygen vacancies in amorphous In–Sn–Zn oxide (In:Sn:Zn = 1:1:1), from site to site", "method": "Plane-wave PAW DFT in our DFT code, at the one k-point (¼, ¼, ¼) and at the film's own fixed lattice. r²SCAN found the structures, with the middle of a smooth cutoff at 330 eV in the searches and then at 540 eV. HSE06, DD-PBE0 and HISS are single points at those structures, at 510 eV. DD-PBE0 has 1/ε∞ = 0.256 of exact exchange, by the film's calculated ε∞, and HISS is a double range-separated hybrid. An even number of electrons was relaxed without spin, and then tested for a lower magnetic state in r²SCAN, but in the hybrids only at saddles with a narrow gap. \"HSE06, relaxed\" is no single point, but has each structure converged again in HSE06. At each charge DFT relaxed starting structures about the site, and for a full shell that stayed there a learned potential proposed more. The lowest form at the site was taken, which needn't be the lowest in the cell. Where hops were searched, it then settled, step by step, into any lower minimum that it reaches with its electrons kept, either over less than 0.2 eV or, if that minimum is no hop away, by a way no higher than its lowest hop. Values are for the settled form unless they say otherwise. A vacancy lies at that O site of the perfect film which is left over when all O are matched to those by the least movement, so it can move while trapped electrons stay on some of the same metals. An ionised one often settles at another site, and its main level then includes that move. Annealing, which wasn't done, would let an ionised one find lower sites and the glass close up further about it, and so raise its levels. Where no other start held two electrons, some moved metals or an O by 1 to 3 Å to make room for them, and how fast such a form arises is unknown. A hop moves an O or H by over 1.5 Å to another site, or changes what an H is bonded to. It keeps any trapped electrons at every minimum and saddle on its way, and in r²SCAN has a barrier back of at least 0.15 eV. Its barrier is r²SCAN's highest saddle over the start, with no zero-point energy or correction for images. Where it has several, those within 0.1 eV of that one were tested too, and some lower ones, as where its prefactor is large. Its rate adds the waiting time over any of them that lengthens the wait by a quarter or more in some method. An untested one may still be the slowest. A rate is along that one way, and counts no time in any minimum but the start. A hop's end may fall further. A single hop may be undone, so these aren't the activation energies of diffusion. Climbing-image nudged elastic bands (NEBs) ran towards the likeliest neighbouring minima. A saddle was sought at each hump, and any that converged was relaxed down both sides, until saddles, or NEBs with no hump, joined the two ends, or a few rounds had run. The lowest hops found are given, with each sort of end in turn. Rates are from harmonic transition-state theory with quantum modes and no thermal expansion, times Skodje and Truhlar's tunnelling factor for a parabolic barrier. A prefactor is one saddle's rate divided by exp(−barrier/kT), so it includes the zero-point energy, which the barrier leaves out. Every method's rate has r²SCAN's prefactor, in which any other mode within 15 cm⁻¹ of zero counts as 15. The modes are the whole cell's, at the lower cutoff. Structures and charges are r²SCAN's. A metal counts as bonded to O and to H within 2.65 and 2.45 Å for In, 2.6 and 2.35 Å for Sn and 2.5 and 2.25 Å for Zn. A bond to O is broken or made if it passes that by 0.15 Å on both sides. Coordinates are in Å from the O, the vacant site, the H or the middle of two H.", "film's_making": "The film is modelled by 6 cubic and periodic cells of 150 atoms, with no surface and no hydrogen of their own. They're fully oxidised (In at +3, Sn at +4, Zn at +2), so no cation dopes them, and they have no carriers. A learned potential cooled each from a melt, at 30 K/ps from 1,900 to 700 K, at no pressure. Its cations began mixed at random, and cells so small can't show whether they would separate. 1 more of this film's cells was dropped for beginning to crystallise. r²SCAN relaxed the cells to zero pressure, though a cube keeps a shear stress, mostly of 1 to 2 GPa, and aged them: it put a vacancy (neutral, and +2) or a proton at each O, or a hydride beside each metal atom, relaxed, undid that and relaxed again, and kept forms that were over 0.04 eV lower with no O–O or metal–metal bond. A wider search can still find lower ones. A sputtered or ALD film isn't made so, and its structure may differ.", "known_errors": "A random sample of defects was repeated, across some tens of amorphous oxides of In or Sn with various other cations. At the same structures, 55 r²SCAN barriers differed in VASP by 0.04 eV (root mean square; 5% of their mean). Against the RPA at the same structures, 227 barriers differed by 14% of their mean in r²SCAN, 8% in HSE06, 7% in DD-PBE0 and 18% in HISS (root mean squares). On average r²SCAN's were 7% lower, and HISS's 7% higher. The following tests are of the same methods in amorphous In–Ga–Zn oxides, and not in this film. At 34 sites r²SCAN's search was repeated with twice the effort and another seed. Of their 50 lowest barriers, 37 stayed within 0.05 eV. The rest moved by a median of 24%, and three several-fold, mostly as the defect began in another form. At the full cutoff and with opposite finite differences, 12 hops' r²SCAN prefactors moved by 0.08 of a decade (root mean square; 20%), but the harmonic approximation itself wasn't tested. Converged again in cells eight times as large, in r²SCAN at the lower cutoff, 61 barriers moved by 0.10 eV (root mean square; 12% of their mean), and most where the defect rearranges the film widely. Nine more had saddles whose filled level lay over r²SCAN's conduction edge or within 0.3 eV of it, and at least four of those ionised. Even with their electrons kept at the defect, the nine fell by 25% on average (17% in HSE06 at those structures), and two by over 75%. ", "lab_check": "Nothing that this method gives for defects in this film has been checked against measurements. Against six measured amorphous oxides with Sn or Mg, HSE06's gaps were on average 31% too narrow, and HISS's and DD-PBE0's 12 and 15% off (root mean squares). What follows is of the same method in oxides of In, Ga and Zn alone. We found no measured barrier or rate that is known to be this defect's, so these values are unchecked. Models of films' anneals and transistors' drift that were built on like calculations have missed their tests against measurements.", "cell": {"atoms": "In20 Sn20 Zn20 O90", "side_Å": 12.36, "film's_density_g/cm³": 6.49}, "site": "cell 3, site 132 (InSn2), an O that was chosen at random, apart from its cell's others", "charges": [{"charge": "+2", "start": {"vacant_O_site_in_the_perfect_film,_which_isn't_the_chosen_one": {"its_metals_(and_how_many_O_each_has)": "Sn at 1.99 Å (5 O), Sn at 2.08 Å (6 O), Zn at 2.19 Å (5 O)", "Bader_charge_e": -1.29, "electron's_potential_energy_over_the_mean_at_O_eV": 0.23}}, "search": "20 relaxations at neighbouring places, 33 NEBs and 38 saddles", "hops": [{"hop": "the vacancy moves", "saddles_on_the_way": 1, "at_the_highest": "a rearrangement on the way", "film's_change": {"furthest_move": "O by 2.20 Å", "move_over_0.5_Å": "4 O, 1 Zn and 1 In", "bonds_broken": "1 In–O, 2 Sn–O and 2 Zn–O", "bonds_made": "2 In–O, 2 Sn–O and 2 Zn–O"}, "saddle": {"its_unstable_mode_moves_most": "O", "moving_O's_metals": "Zn at 1.98 Å (5 O), Sn at 2.16 Å (6 O), Sn at 2.33 Å (6 O), Sn at 2.57 Å (5 O)", "atoms_within_3.5_Å_of_the_moving_O_xyz": "O 0.00 0.00 0.00; Zn 0.79 -1.17 -1.38; Sn -2.11 0.26 0.37; Sn 0.52 -0.99 2.04; O 0.92 1.02 2.16; Sn 0.49 1.91 -1.66; O -2.18 -1.15 -1.06; O -0.20 0.35 -2.72; O -1.57 -1.02 2.01; Zn 2.45 1.15 0.78; O 2.72 -0.53 -0.62; O -2.21 1.91 1.50; O 2.26 2.25 -0.85; O -0.66 3.18 -0.67; O -2.82 1.44 -1.24; O -0.15 -3.02 -1.69", "imaginary_wavenumber_cm⁻¹": 129}, "end": {"metals_about_the_emptied_site": "InSnZn"}, "end_over_the_start_eV": {"r²SCAN": 0.47, "HSE06": 0.51, "DD-PBE0": 0.52, "HISS": 0.66, "HSE06, relaxed": 0.51}, "barrier_eV": {"r²SCAN": 0.73, "HSE06": 0.81, "DD-PBE0": 0.81, "HISS": 1.01, "HSE06, relaxed": 0.8}, "barrier's_range_across_methods": {"eV": 0.28, "percent_of_their_mean": 34}, "zero-point_change_eV": -0.06, "rates": {"100 °C": {"prefactor_THz": 170.0, "log10_of_the_rate_per_second": {"r²SCAN": 4.3, "HSE06": 3.3, "DD-PBE0": 3.2, "HISS": 0.5, "HSE06, relaxed": 3.4}, "range_in_decades": 3.8}, "250 °C": {"prefactor_THz": 140.0, "log10_of_the_rate_per_second": {"r²SCAN": 7.1, "HSE06": 6.4, "DD-PBE0": 6.3, "HISS": 4.4, "HSE06, relaxed": 6.4}, "range_in_decades": 2.7}, "400 °C": {"prefactor_THz": 120.0, "log10_of_the_rate_per_second": {"r²SCAN": 8.6, "HSE06": 8.1, "DD-PBE0": 8.0, "HISS": 6.5, "HSE06, relaxed": 8.1}, "range_in_decades": 2.1}}}, {"hop": "the vacancy moves", "saddles_on_the_way": 3, "film's_change": {"furthest_move": "O by 3.43 Å", "move_over_0.5_Å": "3 O and 5 Zn", "bonds_broken": "1 In–O and 7 Zn–O", "bonds_made": "2 In–O, 2 Sn–O and 6 Zn–O"}, "saddle": {"its_unstable_mode_moves_most": "O", "moving_O's_metals": "Zn at 1.96 Å (6 O), Zn at 1.96 Å (5 O), Sn at 1.99 Å (6 O)", "atoms_within_3.5_Å_of_the_moving_O_xyz": "O 0.00 0.00 0.00; Zn -1.00 -1.49 -0.78; Zn 0.89 1.03 1.41; Sn -0.66 1.50 -1.14; O 0.93 2.31 -0.21; O -1.66 -0.07 -2.19; O -1.25 -2.27 0.92; O 0.65 -1.76 -2.09; O -0.85 0.45 2.69; In 2.42 -0.34 -1.85; O 0.94 0.75 -2.93; O -2.04 2.60 -0.09; Sn -0.95 -1.65 2.72; O 2.69 0.42 2.03; O 1.15 -1.88 2.63", "imaginary_wavenumber_cm⁻¹": 91}, "end": {"metals_about_the_emptied_site": "InZn3"}, "end_over_the_start_eV": {"r²SCAN": -0.16, "HSE06": -0.1, "DD-PBE0": -0.11, "HISS": -0.06, "HSE06, relaxed": -0.1}, "barrier_eV": {"r²SCAN": 1.03, "HSE06": 1.1, "DD-PBE0": 1.11, "HISS": 1.2, "HSE06, relaxed": 1.11}, "barrier's_range_across_methods": {"eV": 0.17, "percent_of_their_mean": 15}, "zero-point_change_eV": -0.02, "rates": {"100 °C": {"prefactor_THz": 5.9, "log10_of_the_rate_per_second": {"r²SCAN": -1.2, "HSE06": -2.1, "DD-PBE0": -2.2, "HISS": -3.5, "HSE06, relaxed": -2.2}, "range_in_decades": 2.3}, "250 °C": {"prefactor_THz": 5.7, "log10_of_the_rate_per_second": {"r²SCAN": 2.8, "HSE06": 2.1, "DD-PBE0": 2.1, "HISS": 1.2, "HSE06, relaxed": 2.1}, "range_in_decades": 1.6}, "400 °C": {"prefactor_THz": 5.6, "log10_of_the_rate_per_second": {"r²SCAN": 5.0, "HSE06": 4.5, "DD-PBE0": 4.4, "HISS": 3.7, "HSE06, relaxed": 4.4}, "range_in_decades": 1.3}}}, {"hop": "the vacancy moves", "saddles_on_the_way": 1, "film's_change": {"furthest_move": "O by 2.40 Å", "move_over_0.5_Å": "4 O", "bonds_broken": "1 In–O, 2 Sn–O and 1 Zn–O", "bonds_made": "3 Sn–O and 1 Zn–O"}, "saddle": {"its_unstable_mode_moves_most": "O", "moving_O's_metals": "Zn at 1.83 Å (4 O), In at 1.99 Å (5 O)", "atoms_within_3.5_Å_of_the_moving_O_xyz": "O 0.00 0.00 0.00; Zn 0.16 -0.49 -1.76; In -1.04 -1.36 1.00; O 2.15 1.75 0.50; O -1.09 2.54 0.72; O 2.31 -0.08 -1.86; O 1.07 -2.33 -1.58; Sn 1.92 0.82 2.17; In 0.67 2.91 -0.39; O -0.64 2.15 -2.03; O 1.08 -0.83 2.72; O -1.72 0.14 2.60; Sn 2.74 -1.77 -0.67; Sn -2.31 2.25 -0.87; O -3.10 -1.33 0.37; O -0.84 -3.37 0.26", "imaginary_wavenumber_cm⁻¹": 108}, "end": {"metals_about_the_emptied_site": "InSnZn2"}, "end_over_the_start_eV": {"r²SCAN": 0.84, "HSE06": 0.88, "DD-PBE0": 0.88, "HISS": 0.95, "HSE06, relaxed": 0.88}, "barrier_eV": {"r²SCAN": 1.43, "HSE06": 1.37, "DD-PBE0": 1.36, "HISS": 1.3, "HSE06, relaxed": 1.35}, "barrier's_range_across_methods": {"eV": 0.13, "percent_of_their_mean": 10}, "zero-point_change_eV": 0.04, "rates": {"100 °C": {"prefactor_THz": 1.4, "log10_of_the_rate_per_second": {"r²SCAN": -7.2, "HSE06": -6.3, "DD-PBE0": -6.2, "HISS": -5.4, "HSE06, relaxed": -6.1}, "range_in_decades": 1.8}, "250 °C": {"prefactor_THz": 1.8, "log10_of_the_rate_per_second": {"r²SCAN": -1.5, "HSE06": -0.9, "DD-PBE0": -0.9, "HISS": -0.3, "HSE06, relaxed": -0.8}, "range_in_decades": 1.3}, "400 °C": {"prefactor_THz": 2.0, "log10_of_the_rate_per_second": {"r²SCAN": 1.6, "HSE06": 2.1, "DD-PBE0": 2.1, "HISS": 2.6, "HSE06, relaxed": 2.2}, "range_in_decades": 1.0}}}]}, {"charge": "0", "start": {"vacant_O_site_in_the_perfect_film": {"its_metals_(and_how_many_O_each_has)": "Sn at 2.00 Å (6 O), Sn at 2.00 Å (6 O), In at 2.15 Å (6 O)", "Bader_charge_e": -1.3, "electron's_potential_energy_over_the_mean_at_O_eV": -0.15}, "trapped_electrons": {"of_the_highest_filled_level": "Sn with 5 O has 15% (and gains 0.64 e), Sn with 5 O has 13% (and gains 0.51 e)", "closest_of_those_metals": "Sn–Sn at 3.38 Å, against 3.87 in the perfect film"}}, "search": "14 relaxations at neighbouring places, 11 NEBs and 12 saddles", "ionising": "It can give electrons to the conduction band. In r²SCAN the lowest such way found has its top 0.85 eV over the start. That is only an upper bound, and has no rate, since the band lies well over its true edge at this k-point.", "hops": "None with a converged saddle and its electrons trapped all the way was found within about 3.5 eV, which doesn't show that there is none.", "notes": ["The search went on past any minimum in which its electrons stayed on the same two metals, or in the same lone pair of a Sn, Sb or Ge, and counted that as its own site."]}], "note_on_the_runs": "A run of rough relaxations has up to four, with the time of all and the steps of the longest.", "run_times": ["rough r²SCAN relaxations of a search, in our DFT code, 11 runs (149 atoms): 104 to 606 s each on 4 vCPUs (AMD EPYC).", "rough r²SCAN bands, with their saddles and descents, in our DFT code, 44 runs (149 atoms): 172 to 4,911 s each on 4 vCPUs (AMD EPYC, Intel Xeon).", "r²SCAN saddle search and single point, in our DFT code, 6 runs (149 atoms): 256 to 444 s each on 8 vCPUs (AMD EPYC, Intel Xeon).", "single points in HSE06, DD-PBE0, HISS, with the search for lower states, in our DFT code, 6 runs (149 atoms): 557 to 1,928 s each on 16 vCPUs (AMD EPYC, Intel Xeon).", "HSE06 saddle search and single point, in our DFT code, 3 runs (149 atoms): 589 to 921 s each on 16 vCPUs (AMD EPYC).", "r²SCAN relaxation and single point, in our DFT code, 3 runs (149 atoms): 273 to 307 s each on 8 vCPUs (Intel Xeon).", "HSE06 relaxation and single point, in our DFT code, 3 runs (149 atoms): 322 to 488 s each on 16 vCPUs (AMD EPYC).", "the whole cell's rough r²SCAN force constants, by finite differences, in our DFT code, 4 runs (149 atoms): 131 to 189 s each on one H100."]}